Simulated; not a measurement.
{"property": "energy of a planar fault", "host": "CdTe", "host_structure": "zinc-blende", "fault": "antiphase boundary on (1 1 0)", "condition": "10×10²⁰ free electrons per cm³", "series": ["The antiphase boundary on (1 1 0) in zinc-blende CdTe, by free carriers"], "definition": "The energy is the excess over the perfect crystal, for each unit of the fault's area. The two elements change places across the boundary, so that as built like atoms bond, as many of each. As it relaxed, its two sides moved 0.6 Å sideways from the ideal structure's. The carriers have a uniform background of opposite charge in place of dopants, in the neutral crystal's lattice. The smearing weakens their binding, and a deep level can draw only on the carriers of this short cell.", "method": "r²SCAN, with plane waves and PAW, in a periodic cell of 52 atoms with no vacuum, and two boundaries in its 61 Å. Its structure was searched for in the unstrained neutral crystal. The learned potential PET-MAD relaxed 4 shaken starts, and 4 in cells doubled in the plane. r²SCAN relaxed the ideal structure, the potential's lowest and a shake of the best, with the atoms and the cell's third vector free. No atom was added or removed. The best was then shaken and relaxed again with the free carriers, so a quite different form that this favours would be missed. The plane waves faded out smoothly about a cutoff of 390 eV, with Gaussian smearing of 0.1 eV, and energies are taken to zero width. It was relaxed on 11×8×1 k-points, and its energy is on 22×16×2. The DFT code's search for lower electronic states ran on each final structure, on the coarser mesh, and included magnetic ones. HSE06, PBEsol and LDA repeated it as single points on r²SCAN's structures, at 300, 300 and 300 eV. The structures were scaled by 0.990 for PBEsol and 0.977 for LDA, which brings the pure host to that functional's own volume. HSE06 took the coarser mesh, and its energies add r²SCAN's change from that to the finer one. There is no spin–orbit coupling, and no vibration or temperature. Neighbours are listed out to 3.46 Å, or to 1.22 times the nearest one's distance if that is more.", "known_errors": "Boundaries of this sort haven't been checked against measurements. Cells half as long again moved 14 faults' energies by 1.2 mJ/m² (0.5%) on average, and at most by 9 (2.5%). A search with about three times the starts changed none of 19 boundaries drawn at random. The effect of strain or of carriers hasn't been checked against measurements.", "fault_energy_mJ_per_m2": {"r2SCAN": 607, "HSE06": 639, "PBEsol": 643, "LDA": 663}, "agreement": "The methods agree on the sign. They span 56, or 9% of their mean size.", "at_the_fault_r2SCAN": {"energy_for_each_cell_of_the_plane_meV": 1152.0, "area_of_that_cell_ang2": 30.41, "on_the_coarser_mesh_mJ_per_m2": 606, "expansion_along_the_normal_ang": 0.191, "nearest_inequivalent_atoms": [{"element": "Te", "height_ang": -3.64, "neighbours_ang": "1 Cd at 2.771, 2 Cd at 2.829, 1 Cd at 2.995", "bader_charge_e": -0.64, "moment_muB": 0.02}, {"element": "Cd", "height_ang": -3.56, "neighbours_ang": "1 Te at 2.792, 2 Te at 2.829, 1 Te at 2.919", "bader_charge_e": 0.58, "moment_muB": 0.03}, {"element": "Te", "height_ang": -1.45, "neighbours_ang": "1 Cd at 2.792, 2 Cd at 2.906, 1 Te at 3.223", "bader_charge_e": -0.5, "moment_muB": 0.36}, {"element": "Cd", "height_ang": -1.0, "neighbours_ang": "1 Cd at 2.678, 2 Te at 2.906, 1 Te at 2.995", "bader_charge_e": 0.34, "moment_muB": 0.01}]}, "perfect_crystal_r2SCAN": {"space_group": "F-43m (216)", "unstrained_cell_to_which_the_indices_refer": {"a_ang": 6.558, "b_ang": 6.558, "c_ang": 6.558, "alpha": 90.0, "beta": 90.0, "gamma": 90.0}, "bulk_modulus_at_fixed_shape_and_sites_GPa": 40, "unstrained_gap_eV": 1.17, "atoms": [{"element": "Cd", "neighbours_ang": "4 Te at 2.839", "bader_charge_e": 0.57}, {"element": "Te", "neighbours_ang": "4 Cd at 2.839", "bader_charge_e": -0.64}]}, "structure_r2SCAN": {"space_group": "P2_1/m (11)", "cell_ang": [[4.637, 0.0, 0.0], [0.0, 6.558, 0.0], [0.0, 0.0, 60.661]], "atoms_ang": ["Cd 2.317 3.571 0.968", "Te -0.002 5.209 0.946", "Cd -0.002 0.292 3.284", "Te 2.316 1.930 3.249", "Cd 2.317 3.566 5.614", "Te -0.002 5.204 5.545", "Cd -0.003 0.283 7.929", "Te 2.316 1.922 7.863", "Cd 2.318 3.597 10.254", "Te -0.001 5.215 10.174", "Cd -0.007 0.072 12.814", "Te 2.313 1.764 12.360", "Te 2.320 3.155 15.267", "Cd 0.003 4.848 14.812", "Te -0.003 -0.296 17.453", "Cd 2.315 1.323 17.373", "Te 2.317 2.997 19.763", "Cd -0.001 4.636 19.697", "Te -0.002 -0.284 22.081", "Cd 2.317 1.354 22.012", "Te 2.317 2.990 24.377", "Cd -0.001 4.628 24.342", "Te -0.002 -0.290 26.681", "Cd 2.317 1.349 26.658", "Te 2.317 2.987 28.978", "Cd -0.002 4.626 28.978", "Te -0.002 -0.290 31.276", "Cd 2.317 1.349 31.298", "Te 2.317 2.990 33.579", "Cd -0.001 4.628 33.614", "Te -0.002 -0.284 35.875", "Cd 2.317 1.354 35.945", "Te 2.317 2.997 38.194", "Cd -0.001 4.636 38.260", "Te -0.003 -0.296 40.504", "Cd 2.315 1.323 40.584", "Te 2.320 3.155 42.690", "Cd 0.003 4.848 43.144", "Cd -0.007 0.072 45.143", "Te 2.313 1.764 45.597", "Cd 2.318 3.597 47.703", "Te -0.001 5.215 47.783", "Cd -0.003 0.283 50.028", "Te 2.316 1.922 50.093", "Cd 2.317 3.566 52.342", "Te -0.002 5.204 52.412", "Cd -0.002 0.292 54.673", "Te 2.316 1.930 54.708", "Cd 2.317 3.571 56.989", "Te -0.002 5.209 57.011", "Cd -0.002 0.293 59.309", "Te 2.316 1.932 59.309"]}, "notes_on_the_results": {"doubts": ["In HSE06 the DFT code warned of excitonic_instability. That is a numerical caution on a cell with little or no gap, and not a finding.", "This boundary is only metastable. In the neutral, unstrained crystal its r²SCAN energy exceeds that of two free faces on its plane."]}, "run_times": ["r²SCAN relaxation of the perfect crystal, in the DFT code (2 atoms): 9 s on 8 vCPUs (AMD EPYC).", "a search of a boundary's structures on the learned potential PET-MAD (52 atoms): 56 s on 16 vCPUs (AMD EPYC).", "r²SCAN relaxation of a fault, with single points of it and of the perfect crystal, in the DFT code (52 atoms): 870 s on 16 vCPUs (AMD EPYC).", "r²SCAN relaxation of a fault under its strain or carriers, with single points of it and of the perfect crystal, in the DFT code, in which at least one calculation stopped for want of memory (52 atoms): 5,716 s on 32 vCPUs (Intel Xeon).", "HSE06 single points on r²SCAN's structures, in the DFT code (52 atoms): 62 s on one H100.", "PBEsol search for the perfect crystal's volume, in the DFT code (2 atoms): 4 s on 8 vCPUs (AMD EPYC).", "PBEsol single points on r²SCAN's structures, in the DFT code (52 atoms): 71 s on one H100.", "LDA search for the perfect crystal's volume, in the DFT code (2 atoms): 3 s on 8 vCPUs (AMD EPYC).", "LDA single points on r²SCAN's structures, in the DFT code (52 atoms): 2,966 s on 32 vCPUs (Intel Xeon)."]}